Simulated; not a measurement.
{"formula": "LuYO3", "space_group": "C2", "property": "band gap", "method": {"name": "HSE06, without phonons or spin–orbit coupling, but for the values that name the coupling", "program": "dft"}, "notes": ["The change that spin–orbit coupling makes to the gap is from HSE06 made self-consistent with it."], "structure": {"cell": {"a": 14.822, "b": 10.485, "c": 10.481, "beta": 135}, "sites": [["Lu", "2a", 0, 0, 0], ["Lu", "2a", 0, 0.4987, 0], ["Lu", "4c", 0.2181, 0.4671, 0.9683], ["Lu", "4c", 0.249, 0.2171, 0.2156], ["Lu", "4c", 0.2491, 0.717, 0.2806], ["Y", "2b", 0, 0.4357, 0.5], ["Y", "2b", 0, 0.9343, 0.5], ["Y", "4c", 0.0009, 0.217, 0.7515], ["Y", "4c", 0.0024, 0.7175, 0.7549], ["Y", "4c", 0.2187, 0.9671, 0.4684], ["O", "4c", 0.0994, 0.3477, 0.9925], ["O", "4c", 0.0989, 0.8472, 0.2039], ["O", "4c", 0.101, 0.0886, 0.4936], ["O", "4c", 0.1016, 0.5882, 0.7109], ["O", "4c", 0.1278, 0.5756, 0.2768], ["O", "4c", 0.1299, 0.3566, 0.4793], ["O", "4c", 0.1302, 0.0733, 0.9791], ["O", "4c", 0.1323, 0.8589, 0.785], ["O", "4c", 0.1407, 0.1195, 0.2578], ["O", "4c", 0.1422, 0.8123, 0.5228], ["O", "4c", 0.1442, 0.616, 0.0255], ["O", "4c", 0.1454, 0.316, 0.7663]], "relaxed_in": "r²SCAN", "starting_structure": "a guess, made by putting other elements into another crystal's structure, and relaxing or resizing it with learned potentials"}, "values": {"band_gap_eV": 5.57, "gap_type": "direct", "valence_top_at": "Γ", "conduction_bottom_at": "Γ", "least_direct_gap_eV": 5.57, "band_gap_with_spin_orbit_eV": 5.54, "least_direct_gap_with_spin_orbit_eV": 5.54}, "ground_state": {"method": "r²SCAN", "program": "dft", "energy_above_hull_meV_per_atom": 3, "band_gap_eV": 4.41, "magnetic_order": "none"}, "notes_on_the_results": {"on_the_method": {"known_error": "In our tests on crystals other than halides to which it gave 4 to 6 eV, HSE06 missed 14 measured band gaps by 0.4 eV on average, nearly always too narrow, and 28 edges of absorption by as much, either way."}}, "run_times": {"this_property": ["HSE06 single point (40 atoms, 2×2×2 k-mesh): 38 s on 16 vCPUs (AMD EPYC).", "r²SCAN+SOC single point with band energies (40 atoms, 16 k-points, with a search for the band edges over many further k-points): 1.9 min on 16 vCPUs (AMD EPYC).", "HSE06+SOC single point with band energies (40 atoms, 2×2×2 k-mesh, bands at 1 k-point): 19 min on 8 vCPUs (AMD EPYC).", "Together these used 3.2 vCPU-hours."]}}